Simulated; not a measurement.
{"formula": "Y7MnCl12", "space_group": "R-3", "property": "altermagnetism and spin splitting", "method": {"name": "r²SCAN+rVV10", "program": "dft", "known_error": "Its classing of a given order agreed with a second analysis for all 137 antiferromagnets in our tests, so it is as sure as the calculated order and structure."}, "notes": ["The remaining notes are on the crystal's structure and ground state.", "Without a U, the gap in r²SCAN+rVV10 of a compound with moments on an open d shell can be several times too narrow.", "r²SCAN+rVV10 can choose the wrong magnetic order, or give one to a crystal that really has none."], "structure": {"cell": {"a": 13.974, "c": 9.743}, "sites": [["Y", "3a", 0, 0, 0], ["Y", "18f", 0.0425, 0.171, 0.3482], ["Mn", "3b", 0, 0, 0.5], ["Cl", "18f", 0.0189, 0.5841, 0.1578], ["Cl", "18f", 0.045, 0.1731, 0.8433]], "relaxed_in": "r²SCAN+rVV10", "starting_structure": "a guess, made by putting other elements into a known structure and scaling its cell"}, "values": {"is_altermagnet": false, "largest_spin_moment_within_a_sphere_μB": 2.78}, "ground_state": {"method": "r²SCAN+rVV10", "program": "dft", "energy_above_hull_meV_per_atom": 78, "magnetic_order": "antiferromagnetic"}, "notes_on_the_results": {"notes": ["In the calculated order, spins are opposed in all of the Mn–Mn pairs at 8.70 Å and in all at 9.74 Å. The real crystal's pattern can be another.", "It isn't an altermagnet, since a translation takes one spin's atoms to the other's, which makes the two spins' bands the same at every k-point. None of the orders that were searched is one."]}}